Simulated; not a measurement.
{"material": "I4/mmm NbGa₃(001) on I-4 ZnGa₂Se₄(100)", "family": "metals on semiconductors and insulators", "design": {"substrate": "ZnGa2Se4", "film": "NbGa3", "fit": 1}, "method": "One abrupt interface between two stoichiometric slabs in vacuum, at 0 K, with the film strained to the substrate. Indices are on the axes of each space group's standard setting. Each crystal was relaxed beforehand in r²SCAN+rVV10 in VASP. The learned potential PET-MAD ranked its faces and endings, and with D3 chose the arrangement, and but for magnetic metals and some other magnets set the film's thinning and inner displacements and each slab's far face, which DFT holds as they are. r²SCAN+rVV10 in our DFT code (PAW, 480 eV, dipole correction) relaxed up to 6 Å on each side of the interface, and the same atoms of each slab alone, for up to three pairs of endings. The values are those of the pair with the highest work of separation less the cost of its two cuts, which is the potential's less what the bare slabs gain in DFT. Band edges are those of the unstrained bulk crystals in HSE06, plus any spin–orbit shift from r²SCAN in VASP, lined up by the atoms' potentials in each slab's middle, and followed to the interface along any field there.", "check_against_measurements": {"summary": "The barriers were compared with published measurements on 249 pairs, whatever face was measured and with a pair's two barriers related by its measured gap, and were 0.45 eV off for electrons and 0.53 for holes (root mean square), with the largest misses on wide gaps. Their differences between two substrates under one metal beat predicting none, though for electrons only narrowly without the gaps of over 5 eV, but those between two metals on one substrate didn't: they were 0.44 eV off against 0.38, though 70% of those measured at 0.2 eV or more had the right sign. The works were compared with those of 62 pairs, mostly from liquid drops on ceramics or glass and then raised by 28% (the median by which the solid metals' calculated surface energies exceed their liquids' measured surface tensions), and were 0.76 J/m² too high on average, most of all on nitrides, SiC and diamond, and their differences were worse than predicting none (1.04 against 0.54 J/m²). The dipole is unchecked. Where two metals' barriers were calculated to differ by 0.65 eV or more, the measured difference was typically a third of that, so a ranking of metals is the calculation's, and may not hold in real contacts. The 25 electron barriers that were calculated at 0.6 eV or less, with 1.5 eV or more for holes, were 0.5 eV too low on average. About a fifth of the library was added after this comparison: most of its magnets, ordered alloys and semimetals, every crystal of over 24 atoms, and those with Pr, Nd or a noble gas. Eleven electron barriers with those metals, seven of them Cr's, were then 0.77 eV off, or 0.43 without Cr on BN, which was 2.2 eV too low. Three more were stopped unfinished.", "properties": {"electron barrier": {"bar": "missed, with an error in a change of substrate of 0.63 eV, against a bar of 0.40 and 1.31 for predicting no change", "least_change_taken_as_resolved": "0.65 eV"}, "hole barrier": {"bar": "missed, with an error in a change of substrate of 0.80 eV, against a bar of 0.40 and 1.71 for predicting no change", "least_change_taken_as_resolved": "0.8 eV"}}, "failed": {"a barrier's change between two metals on one substrate": "an error of 0.44 eV, against a bar of 0.40 and 0.38 for predicting no change", "work of separation": "an error in a change of 1.04 J/m², against a bar of 0.45 and 0.54 for predicting no change"}}, "known_limit": "Against measurements of liquid metals on crystals with a gap, this method's works of separation did worse than predicting no change. They are those of ideal, clean faces, and can be many times the measured ones, above all on diamond, SiC and nitrides. Our DFT code often warns that a k-mesh, which is shifted off Γ, lacks the crystal's symmetry. For 107 bulk crystals with that warning, the HSE06 gaps were within 0.1 eV of VASP's. Its effect on the slabs is untested.", "warnings": ["Nothing tests how far the two crystals would react in time, or whether this interface could be grown. Other faces, endings or oxygen contents can give very different values."], "caution": "Some of these results are doubtful; see the notes after them.", "substrate": {"formula": "ZnGa2Se4", "space_group": "I-4", "lattice_lengths_A": [5.533, 5.533, 10.876], "face": "(100)", "cells_in_the_ending": 1, "outer_planes_before_relaxing": "Se₂, ZnGa₂ at 1.5 Å, Se₄ at 2.9 Å (the cut goes through a plane of Se₄, and leaves it partly filled, with Se₂)", "on_the_relaxed_bare_face": "each element's outermost atom lies at a depth of 0.0 Å for Se, 1.3 Å for Ga and 1.8 Å for Zn", "hse06_gap_eV": 2.43, "r2scan_rvv10_gap_without_spin_orbit_coupling_eV": 2.05, "spin_orbit_coupling_included": true, "bare_ionisation_energy_eV": 6.77, "bare_electron_affinity_eV": 4.34}, "film": {"formula": "NbGa3", "space_group": "I4/mmm", "lattice_lengths_A": [3.779, 3.779, 8.69], "face": "(001)", "cells_in_the_ending": 1, "outer_planes_before_relaxing": "NbGa, Ga₂ at 2.2 Å", "on_the_relaxed_bare_face": "each element's outermost atom lies at a depth of 0.0 Å for Ga and 0.4 Å for Nb", "note": "The lattice lengths are the unstrained crystal's, and the bare levels the strained film's.", "bare_work_function_eV": 4.42}, "fit": "4 cells of NbGa₃(001) on 1 of ZnGa₂Se₄(100), with [110] along [010], in 60.2 Å² and 97 atoms; the film is strained by +3.5% and +1.8% in the plane and −1.2% along its normal", "values": {"electron_barrier_eV": 1.49, "hole_barrier_eV": 0.93, "work_of_separation_J_per_m2": 1.1, "shortest_distance_across_A": 2.64, "interface_dipole_eV": -1.42}, "standard_errors": {}, "definitions": {"electron_barrier_eV": "The substrate's conduction edge less the Fermi level.", "hole_barrier_eV": "The Fermi level less the substrate's valence edge.", "work_of_separation_J_per_m2": "The energy to part the interface into two relaxed slabs, with the film still strained.", "shortest_distance_across_A": "The shortest distance between an atom of the substrate and one of the film.", "interface_dipole_eV": "How far joining raises the film's levels against the substrate's, from where a common vacuum level puts them."}, "search": ["the learned potential PET-MAD, with D3's dispersion, relaxed 32 placings of 2 pairs of endings, and has a work of separation of 1.49 J/m² for this one", "ZnGa₂Se₄ ends, before relaxing and in one cell of its face, in Se₂, ZnGa₂ at 1.5 Å, Se₄ at 2.9 Å (the cut goes through a plane of Se₄, and leaves it partly filled, with Se₂)", "NbGa₃ ends, before relaxing and in one cell of its face, in NbGa, Ga₂ at 2.2 Å"], "other_endings": ["in the same DFT with NbGa₃ ending in Ga₂, NbGa at 2.2 Å, which ranks 0.56 J/m² behind: electron barrier 1.14 eV, hole barrier 1.29 eV, dipole −0.74 eV and work of separation 0.69 J/m², with a bare work function of 4.74 eV for NbGa₃ and Ga–Zn nearest across (its joined cell's furthest atom, of Zn, moved 1.51 Å; less sure, for a rearranged joined cell)"], "bonding": "shortest distance across 2.64 Å (Nb–Se, the film's atom first); contacts within 1.17 times their covalent radii and 0.7 Å of both atoms' shortest: Nb–Se 6.6 per nm² at 2.64–2.79 Å, Ga–Zn 1.7 per nm² at 2.67 Å, Nb–Ga 1.7 per nm² at 2.72 Å, Ga–Se 6.6 per nm² at 2.73–2.76 Å, Nb–Zn 1.7 per nm² at 2.87 Å", "structure": {"cell_A": [[5.533, 0.0, 0.0], [0.0, 10.876, 0.0], [0.0, 0.0, 46.08]], "symbols": "Se Se Zn Ga Ga Se Se Se Se Zn Ga Ga Se Se Se Se Zn Ga Ga Se Se Se Se Zn Ga Ga Se Se Se Se Zn Ga Ga Se Se Se Se Zn Ga Ga Se Se Se Se Zn Ga Ga Se Se Ga Ga Nb Ga Ga Ga Nb Ga Ga Ga Nb Ga Ga Ga Nb Ga Ga Ga Nb Ga Ga Ga Nb Ga Ga Ga Nb Ga Ga Ga Nb Ga Ga Ga Nb Ga Ga Ga Nb Ga Ga Ga Nb Ga Ga Ga Nb Ga", "substrate_atoms": 49, "positions_from_the_learned_potential_A": [[1.45, 1.27, 7.14], [4.11, 4.16, 7.24], [0.33, 0.43, 8.98], [5.2, 5.01, 9.07], [2.74, 2.65, 8.49], [4.11, 6.92, 10.01], [1.46, 9.43, 10.05], [1.4, 3.94, 10.2], [4.12, 1.5, 10.21], [2.76, 5.48, 11.52], [2.79, 10.86, 11.5], [0.01, 8.17, 11.52], [1.34, 1.43, 12.82], [4.23, 4.01, 12.85], [4.06, 9.43, 12.96], [1.44, 6.89, 12.99], [0.0, 0.0, 14.29], [0.0, 5.44, 14.29], [2.77, 2.72, 14.29], [4.1, 6.89, 15.58], [1.47, 9.43, 15.62], [1.29, 3.99, 15.72], [4.2, 1.45, 15.76], [2.77, 5.44, 17.05], [2.77, 0.0, 17.05], [0.0, 8.16, 17.05], [1.33, 1.45, 18.35], [4.24, 3.99, 18.38], [4.06, 9.43, 18.49], [1.44, 6.89, 18.52], [0.0, 0.0, 19.82], [0.0, 5.44, 19.82], [2.77, 2.72, 19.82], [4.1, 6.9, 21.09], [1.5, 9.38, 21.07], [1.29, 3.99, 21.27], [4.21, 1.45, 21.29], [2.69, 5.53, 22.56], [2.84, 10.77, 22.54], [0.02, 8.18, 22.55], [1.23, 1.24, 23.73], [4.16, 4.36, 24.07], [4.22, 9.45, 24.05], [1.37, 6.96, 24.1], [0.81, 10.54, 25.65], [5.12, 6.29, 25.74], [2.64, 2.74, 24.91], [0.92, 3.74, 26.34], [3.78, 1.03, 26.27], [3.61, 6.31, 38.93], [3.61, 9.04, 38.94], [4.99, 7.67, 36.71], [2.23, 7.67, 36.79], [3.61, 9.03, 34.62], [3.61, 6.31, 34.62], [2.21, 7.69, 32.47], [4.98, 7.67, 32.42], [3.58, 6.37, 30.32], [3.56, 9.01, 30.22], [4.93, 7.58, 28.15], [2.19, 7.66, 27.56], [3.61, 0.87, 38.93], [3.61, 3.6, 38.94], [4.99, 2.23, 36.71], [2.23, 2.23, 36.79], [3.61, 3.59, 34.62], [3.61, 0.87, 34.62], [2.24, 2.22, 32.48], [5.0, 2.23, 32.46], [3.65, 0.83, 30.32], [3.63, 3.59, 30.37], [5.07, 2.24, 28.24], [2.3, 2.25, 28.19], [0.84, 9.03, 38.93], [0.84, 0.88, 38.94], [2.23, 10.39, 36.71], [4.99, 10.39, 36.79], [0.84, 0.87, 34.62], [0.84, 9.03, 34.62], [4.99, 10.38, 32.46], [2.23, 10.39, 32.42], [0.84, 8.99, 30.24], [0.84, 0.83, 30.29], [2.31, 10.4, 28.1], [5.13, 10.3, 28.03], [0.84, 3.59, 38.93], [0.84, 6.32, 38.94], [2.23, 4.95, 36.71], [4.99, 4.95, 36.79], [0.84, 6.31, 34.62], [0.84, 3.59, 34.62], [5.0, 4.96, 32.5], [2.23, 4.96, 32.47], [0.88, 3.62, 30.39], [0.86, 6.35, 30.29], [2.15, 4.94, 28.34], [4.86, 4.95, 28.27]], "relaxed_positions_A": [[1.45, 1.27, 7.14], [4.11, 4.16, 7.24], [0.33, 0.43, 8.98], [5.2, 5.01, 9.07], [2.74, 2.65, 8.49], [4.11, 6.92, 10.01], [1.46, 9.43, 10.05], [1.4, 3.94, 10.2], [4.12, 1.5, 10.21], [2.76, 5.48, 11.52], [2.79, 10.86, 11.5], [0.01, 8.17, 11.52], [1.34, 1.43, 12.82], [4.23, 4.01, 12.85], [4.06, 9.43, 12.96], [1.44, 6.89, 12.99], [0.0, 0.0, 14.29], [0.0, 5.44, 14.29], [2.77, 2.72, 14.29], [4.1, 6.89, 15.58], [1.47, 9.43, 15.62], [1.29, 3.99, 15.72], [4.2, 1.45, 15.76], [2.77, 5.44, 17.05], [2.77, 0.0, 17.05], [0.0, 8.16, 17.05], [1.33, 1.45, 18.35], [4.24, 3.99, 18.38], [4.06, 9.43, 18.49], [1.44, 6.89, 18.52], [0.0, 0.0, 19.82], [0.0, 5.44, 19.82], [2.77, 2.72, 19.82], [4.1, 6.91, 21.08], [1.52, 9.37, 21.04], [1.29, 3.99, 21.27], [4.21, 1.45, 21.29], [2.71, 5.51, 22.55], [2.85, 10.75, 22.51], [0.04, 8.18, 22.52], [1.23, 1.23, 23.71], [4.19, 4.41, 24.12], [4.24, 9.45, 24.02], [1.39, 6.97, 24.08], [0.85, 10.64, 25.66], [5.03, 6.53, 25.68], [2.68, 2.75, 24.88], [0.96, 3.69, 26.35], [3.77, 1.02, 26.27], [3.61, 6.3, 39.0], [3.61, 9.03, 39.01], [4.99, 7.66, 36.78], [2.22, 7.66, 36.85], [3.61, 9.02, 34.68], [3.61, 6.3, 34.68], [2.22, 7.67, 32.51], [4.99, 7.67, 32.46], [3.6, 6.33, 30.37], [3.56, 9.0, 30.28], [4.89, 7.54, 28.2], [2.18, 7.68, 27.65], [3.61, 0.86, 39.0], [3.61, 3.59, 39.01], [4.99, 2.22, 36.78], [2.22, 2.23, 36.85], [3.61, 3.59, 34.68], [3.61, 0.87, 34.68], [2.23, 2.22, 32.52], [5.0, 2.22, 32.51], [3.63, 0.84, 30.35], [3.64, 3.6, 30.39], [5.07, 2.22, 28.25], [2.29, 2.26, 28.24], [0.84, 9.02, 39.0], [0.84, 0.87, 39.01], [2.22, 10.38, 36.78], [4.99, 10.38, 36.85], [0.84, 0.87, 34.68], [0.84, 9.02, 34.68], [4.98, 10.38, 32.5], [2.22, 10.37, 32.48], [0.82, 8.99, 30.28], [0.84, 0.84, 30.34], [2.31, 10.43, 28.13], [5.12, 10.24, 27.98], [0.84, 3.58, 39.0], [0.84, 6.31, 39.01], [2.22, 4.94, 36.78], [4.99, 4.94, 36.85], [0.84, 6.3, 34.68], [0.84, 3.59, 34.68], [5.0, 4.95, 32.55], [2.23, 4.95, 32.52], [0.85, 3.62, 30.41], [0.82, 6.32, 30.32], [2.12, 4.96, 28.35], [4.8, 4.92, 28.11]], "largest_force_eV_per_A": 0.044}, "notes_on_the_results": {"warnings": ["ZnGa₂Se₄'s bare levels, and so the dipole, are those of its partly filled plane, and may be far from a real surface's. So may the line-up, where the crystals hardly bond.", "The joined cell has rearranged, moving an atom of Ga in ZnGa₂Se₄ by 1.2 Å, and another search could end elsewhere.", "The crystals have begun to react or mix, and the values include that. These atoms have lost at least half of their shortest bonds to their own crystal, and are bonded to the other: 1 Se of ZnGa₂Se₄ (from Ga to Nb)."]}, "run_times": ["structure search with the learned potential PET-MAD and D3 (97 atoms): 136 s on 16 vCPUs (AMD EPYC).", "r²SCAN+rVV10 potentials and edges of a bulk crystal in our DFT code (7 atoms): 11 s on 16 vCPUs (AMD EPYC).", "HSE06 band edges of a bulk crystal in our DFT code (7 atoms): 11 s on 16 vCPUs (AMD EPYC).", "r²SCAN+rVV10 relaxation of a slab in our DFT code, 6 runs (48 to 97 atoms): 57 to 1,079 s each on 16 vCPUs (AMD EPYC, Intel Xeon).", "r²SCAN+rVV10 single point of a slab in our DFT code, 5 runs (48 to 97 atoms): 75 to 525 s each on 16 vCPUs (AMD EPYC, Intel Xeon)."]}